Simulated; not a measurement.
{"material": "I4₁md NbAs(101) on P-3m1 HfSe₂(0001)", "family": "metals on semiconductors and insulators", "design": {"substrate": "HfSe2", "film": "NbAs", "fit": 1}, "method": "One abrupt interface between two stoichiometric slabs in vacuum, at 0 K, with the film strained to the substrate. Indices are on the axes of each space group's standard setting. Each crystal was relaxed beforehand in r²SCAN+rVV10 in VASP. The learned potential PET-MAD ranked its faces and endings, and with D3 chose the arrangement, and but for magnetic metals and some other magnets set the film's thinning and inner displacements and each slab's far face, which DFT holds as they are. r²SCAN+rVV10 in our DFT code (PAW, 480 eV, dipole correction) relaxed up to 6 Å on each side of the interface, and the same atoms of each slab alone, for up to three pairs of endings. The values are those of the pair with the highest work of separation less the cost of its two cuts, which is the potential's less what the bare slabs gain in DFT. Band edges are those of the unstrained bulk crystals in HSE06, plus any spin–orbit shift from r²SCAN in VASP, lined up by the atoms' potentials in each slab's middle, and followed to the interface along any field there.", "check_against_measurements": {"summary": "The barriers were compared with published measurements on 249 pairs, whatever face was measured and with a pair's two barriers related by its measured gap, and were 0.45 eV off for electrons and 0.53 for holes (root mean square), with the largest misses on wide gaps. Their differences between two substrates under one metal beat predicting none, though for electrons only narrowly without the gaps of over 5 eV, but those between two metals on one substrate didn't: they were 0.44 eV off against 0.38, though 70% of those measured at 0.2 eV or more had the right sign. The works were compared with those of 62 pairs, mostly from liquid drops on ceramics or glass and then raised by 28% (the median by which the solid metals' calculated surface energies exceed their liquids' measured surface tensions), and were 0.76 J/m² too high on average, most of all on nitrides, SiC and diamond, and their differences were worse than predicting none (1.04 against 0.54 J/m²). The dipole is unchecked. Where two metals' barriers were calculated to differ by 0.65 eV or more, the measured difference was typically a third of that, so a ranking of metals is the calculation's, and may not hold in real contacts. The 25 electron barriers that were calculated at 0.6 eV or less, with 1.5 eV or more for holes, were 0.5 eV too low on average. About a fifth of the library was added after this comparison: most of its magnets, ordered alloys and semimetals, every crystal of over 24 atoms, and those with Pr, Nd or a noble gas. Eleven electron barriers with those metals, seven of them Cr's, were then 0.77 eV off, or 0.43 without Cr on BN, which was 2.2 eV too low. Three more were stopped unfinished.", "properties": {"electron barrier": {"bar": "missed, with an error in a change of substrate of 0.63 eV, against a bar of 0.40 and 1.31 for predicting no change", "least_change_taken_as_resolved": "0.65 eV"}, "hole barrier": {"bar": "missed, with an error in a change of substrate of 0.80 eV, against a bar of 0.40 and 1.71 for predicting no change", "least_change_taken_as_resolved": "0.8 eV"}}, "failed": {"a barrier's change between two metals on one substrate": "an error of 0.44 eV, against a bar of 0.40 and 0.38 for predicting no change", "work of separation": "an error in a change of 1.04 J/m², against a bar of 0.45 and 0.54 for predicting no change"}}, "known_limit": "Against measurements of liquid metals on crystals with a gap, this method's works of separation did worse than predicting no change. They are those of ideal, clean faces, and can be many times the measured ones, above all on diamond, SiC and nitrides.", "warnings": ["Nothing tests how far the two crystals would react in time, or whether this interface could be grown. Other faces, endings or oxygen contents can give very different values."], "caution": "Some of these results are doubtful; see the notes after them.", "substrate": {"formula": "HfSe2", "space_group": "P-3m1", "lattice_lengths_A": [3.755, 3.755, 6.19], "face": "(0001)", "cells_in_the_ending": 1, "outer_planes_before_relaxing": "Se, Hf at 1.6 Å", "on_the_relaxed_bare_face": "each element's outermost atom lies at a depth of 0.0 Å for Se and 1.6 Å for Hf", "hse06_gap_eV": 1.0, "r2scan_rvv10_gap_without_spin_orbit_coupling_eV": 0.78, "spin_orbit_coupling_included": true, "bare_ionisation_energy_eV": 5.87, "bare_electron_affinity_eV": 4.87}, "film": {"formula": "NbAs", "space_group": "I4_1md", "lattice_lengths_A": [3.454, 3.454, 11.718], "face": "(101)", "cells_in_the_ending": 1, "outer_planes_before_relaxing": "As, Nb at 0.6 Å, Nb at 1.4 Å, As at 2.5 Å", "on_the_relaxed_bare_face": "each element's outermost atom lies at a depth of 0.0 Å for As and 0.6 Å for Nb", "note": "The lattice lengths are the unstrained crystal's, and the bare levels the strained film's.", "bare_work_function_eV": 4.52}, "fit": "4 cells of NbAs(101) on 7 of HfSe₂(0001), with [11-1] along [1-100], in 85.5 Å² and 148 atoms; the film is strained by +3.6% and −2.2% in the plane and +0.0% along its normal", "values": {"electron_barrier_eV": 0.18, "hole_barrier_eV": 0.82, "work_of_separation_J_per_m2": 0.56, "shortest_distance_across_A": 2.82, "interface_dipole_eV": -0.53}, "standard_errors": {"electron_barrier_eV": 0.2, "hole_barrier_eV": 0.2, "interface_dipole_eV": 0.2}, "definitions": {"electron_barrier_eV": "The substrate's conduction edge less the Fermi level.", "hole_barrier_eV": "The Fermi level less the substrate's valence edge.", "work_of_separation_J_per_m2": "The energy to part the interface into two relaxed slabs, with the film still strained.", "shortest_distance_across_A": "The shortest distance between an atom of the substrate and one of the film.", "interface_dipole_eV": "How far joining raises the film's levels against the substrate's, from where a common vacuum level puts them.", "standard_errors": "Rough allowances for tied endings, a field in a slab, charge in r²SCAN's bands or a semimetal's gap on the k-mesh. They aren't statistical, and leave out the method's own error."}, "search": ["the learned potential PET-MAD, with D3's dispersion, relaxed 32 placings of 2 pairs of endings, and has a work of separation of 0.65 J/m² for this one", "HfSe₂ ends, before relaxing and in one cell of its face, in Se, Hf at 1.6 Å", "NbAs ends, before relaxing and in one cell of its face, in As, Nb at 0.6 Å, Nb at 1.4 Å, As at 2.5 Å"], "other_endings": ["in the same DFT with NbAs ending in As, As at 0.8 Å, Nb at 1.4 Å, Nb at 2.2 Å, which ranks 0.40 J/m² behind: electron barrier 0.34 eV, hole barrier 0.66 eV, dipole +0.15 eV and work of separation 0.34 J/m², with a bare work function of 5.35 eV for NbAs and As–Se nearest across (its joined cell's furthest atom, of Se, moved 0.10 Å)"], "bonding": "shortest distance across 2.82 Å (Nb–Se, the film's atom first); contacts within 1.17 times their covalent radii and 0.7 Å of both atoms' shortest: Nb–Se 4.7 per nm² at 2.82–3.09 Å", "structure": {"cell_A": [[0.0, 6.503, 0.0], [-13.142, -3.252, 0.0], [0.0, 0.0, 50.4]], "symbols": "Se Hf Se Se Hf Se Se Hf Se Se Hf Se Se Hf Se Se Hf Se Se Hf Se Se Hf Se Se Hf Se Se Hf Se Se Hf Se Se Hf Se Se Hf Se Se Hf Se Se Hf Se Se Hf Se Se Hf Se Se Hf Se Se Hf Se Se Hf Se Se Hf Se Se Hf Se Se Hf Se Se Hf Se Se Hf Se Se Hf Se Se Hf Se Se Hf Se As Nb Nb As As Nb Nb As As Nb Nb As As Nb Nb As As Nb Nb As As Nb Nb As As Nb Nb As As Nb Nb As As Nb Nb As As Nb Nb As As Nb Nb As As Nb Nb As As Nb Nb As As Nb Nb As As Nb Nb As As Nb Nb As", "substrate_atoms": 84, "positions_from_the_learned_potential_A": [[-9.39, 1.08, 6.98], [-11.27, -0.01, 8.53], [-11.27, 2.17, 10.08], [-9.39, 1.08, 13.19], [-11.26, -0.0, 14.74], [-11.26, 2.17, 16.3], [-9.39, 1.08, 19.38], [-11.26, -0.0, 20.93], [-11.26, 2.17, 22.49], [-9.37, 1.08, 25.53], [-11.26, 0.02, 27.04], [-11.26, 2.21, 28.54], [-5.63, 1.08, 6.98], [-7.51, -0.01, 8.53], [-7.51, 2.17, 10.08], [-5.63, 1.08, 13.19], [-7.51, -0.0, 14.74], [-7.51, 2.17, 16.3], [-5.63, 1.08, 19.38], [-7.51, -0.0, 20.93], [-7.51, 2.17, 22.49], [-5.61, 1.11, 25.61], [-7.5, 0.03, 27.1], [-7.56, 2.22, 28.56], [-7.51, 4.33, 6.98], [-9.39, 3.25, 8.53], [-9.39, -1.08, 10.08], [-7.51, 4.34, 13.19], [-9.39, 3.25, 14.74], [-9.39, -1.08, 16.3], [-7.51, 4.34, 19.38], [-9.39, 3.25, 20.93], [-9.39, -1.08, 22.49], [-7.47, 4.38, 25.56], [-9.41, 3.3, 27.0], [-9.44, -1.06, 28.76], [-1.88, 1.08, 6.98], [-3.76, -0.01, 8.53], [-3.76, 2.17, 10.08], [-1.88, 1.08, 13.19], [-3.75, -0.0, 14.74], [-3.75, 2.17, 16.3], [-1.88, 1.08, 19.38], [-3.75, -0.0, 20.93], [-3.75, 2.17, 22.49], [-1.91, 1.09, 25.53], [-3.74, -0.03, 27.13], [-3.68, 2.11, 28.67], [-3.76, 4.33, 6.98], [-5.64, 3.25, 8.53], [-5.63, -1.08, 10.08], [-3.75, 4.34, 13.19], [-5.63, 3.25, 14.74], [-5.63, -1.08, 16.3], [-3.75, 4.34, 19.38], [-5.63, 3.25, 20.93], [-5.63, -1.08, 22.49], [-3.78, 4.32, 25.59], [-5.63, 3.29, 27.15], [-5.68, -1.02, 28.86], [-11.27, -2.17, 6.98], [-0.0, 6.5, 8.53], [-0.0, 2.17, 10.08], [-11.26, -2.17, 13.19], [0.0, 0.0, 14.74], [-0.0, 2.17, 16.3], [-11.26, -2.17, 19.38], [0.0, 0.0, 20.93], [-0.0, 2.17, 22.49], [-11.28, -2.13, 25.49], [-0.01, 6.48, 27.0], [-13.13, -1.15, 28.69], [-0.0, 4.33, 6.98], [-1.88, 3.25, 8.53], [-1.88, 5.42, 10.08], [-0.0, 4.34, 13.19], [-1.88, 3.25, 14.74], [-1.88, 5.42, 16.3], [-0.0, 4.34, 19.38], [-1.88, 3.25, 20.93], [-1.88, 5.42, 22.49], [-0.01, 4.3, 25.51], [-1.86, 3.25, 27.08], [-1.82, 5.43, 28.67], [-2.38, 3.79, 43.42], [-1.64, 1.78, 42.13], [-0.77, 4.76, 41.44], [-12.74, -2.64, 40.95], [-2.06, 3.0, 39.99], [-1.37, 0.66, 38.96], [-0.52, 3.86, 38.09], [-12.51, 2.9, 37.57], [-1.79, 2.02, 36.72], [-1.12, 6.2, 35.63], [-0.26, 2.89, 34.78], [-2.39, 4.37, 34.29], [-1.54, 1.04, 33.38], [-0.83, 5.21, 32.34], [-0.03, 1.98, 31.48], [-2.15, 3.37, 31.22], [-5.67, 2.98, 43.42], [-4.93, 0.97, 42.13], [-4.06, 3.95, 41.44], [-2.89, -0.2, 40.95], [-5.35, 2.19, 39.99], [-4.66, -0.15, 38.96], [-3.8, 3.05, 38.09], [-2.65, 5.34, 37.57], [-5.07, 1.21, 36.72], [-4.41, 5.39, 35.64], [-3.55, 2.07, 34.78], [-5.69, 3.54, 34.34], [-4.82, 0.21, 33.4], [-4.19, 4.35, 32.39], [-3.33, 1.17, 31.48], [-5.49, 2.47, 31.22], [-8.95, 2.17, 43.42], [-8.21, 0.16, 42.13], [-7.34, 3.14, 41.44], [-6.17, -1.02, 40.95], [-8.63, 1.37, 39.99], [-7.94, -0.96, 38.96], [-7.09, 2.23, 38.09], [-5.94, 4.52, 37.57], [-8.36, 0.4, 36.72], [-7.7, 4.57, 35.65], [-6.83, 1.25, 34.8], [-8.97, 2.72, 34.34], [-8.09, -0.59, 33.41], [-7.45, 3.56, 32.4], [-6.52, 0.13, 31.46], [-8.65, 1.64, 31.19], [-12.24, 1.35, 43.42], [-11.5, -0.65, 42.13], [-10.63, 2.32, 41.44], [-9.46, -1.83, 40.95], [-11.92, 0.56, 39.99], [-11.23, -1.78, 38.96], [-10.38, 1.42, 38.09], [-9.22, 3.71, 37.57], [-11.65, -0.42, 36.72], [-10.99, 3.76, 35.64], [-10.12, 0.44, 34.79], [-12.24, 1.92, 34.29], [-11.39, -1.41, 33.39], [-10.66, 2.76, 32.36], [-9.83, -0.59, 31.48], [-11.94, 0.9, 31.17]], "relaxed_positions_A": [[-9.39, 1.08, 6.98], [-11.27, -0.01, 8.53], [-11.27, 2.17, 10.08], [-9.39, 1.08, 13.19], [-11.26, 0.0, 14.74], [-11.26, 2.17, 16.3], [-9.39, 1.08, 19.38], [-11.26, 0.0, 20.93], [-11.26, 2.17, 22.49], [-9.39, 1.07, 25.52], [-11.28, 0.01, 27.04], [-11.3, 2.19, 28.54], [-5.63, 1.08, 6.98], [-7.51, -0.01, 8.53], [-7.51, 2.17, 10.08], [-5.63, 1.08, 13.19], [-7.51, 0.0, 14.74], [-7.51, 2.17, 16.3], [-5.63, 1.08, 19.38], [-7.51, 0.0, 20.93], [-7.51, 2.17, 22.49], [-5.65, 1.12, 25.58], [-7.51, 0.03, 27.11], [-7.58, 2.21, 28.58], [-7.51, 4.33, 6.98], [-9.39, 3.25, 8.53], [-9.39, -1.08, 10.08], [-7.51, 4.34, 13.19], [-9.39, 3.25, 14.74], [-9.39, -1.08, 16.3], [-7.51, 4.34, 19.38], [-9.39, 3.25, 20.93], [-9.39, -1.08, 22.49], [-7.51, 4.38, 25.56], [-9.43, 3.27, 27.01], [-9.46, -1.08, 28.75], [-1.88, 1.08, 6.98], [-3.76, -0.01, 8.53], [-3.76, 2.17, 10.08], [-1.88, 1.08, 13.19], [-3.75, 0.0, 14.74], [-3.75, 2.17, 16.3], [-1.88, 1.08, 19.38], [-3.75, 0.0, 20.93], [-3.75, 2.17, 22.49], [-1.92, 1.09, 25.49], [-3.77, -0.01, 27.1], [-3.71, 2.12, 28.65], [-3.76, 4.33, 6.98], [-5.64, 3.25, 8.53], [-5.63, -1.08, 10.08], [-3.75, 4.34, 13.19], [-5.63, 3.25, 14.74], [-5.63, -1.08, 16.3], [-3.75, 4.34, 19.38], [-5.63, 3.25, 20.93], [-5.63, -1.08, 22.49], [-3.81, 4.32, 25.57], [-5.67, 3.29, 27.15], [-5.68, -1.0, 28.82], [-11.27, -2.17, 6.98], [-0.0, 6.5, 8.53], [-0.0, 2.17, 10.08], [-11.26, -2.17, 13.19], [0.0, 0.0, 14.74], [0.0, 2.17, 16.3], [-11.26, -2.17, 19.38], [0.0, 0.0, 20.93], [0.0, 2.17, 22.49], [-11.29, -2.14, 25.48], [-0.04, 6.47, 26.98], [-13.16, -1.15, 28.67], [-0.0, 4.33, 6.98], [-1.88, 3.25, 8.53], [-1.88, 5.42, 10.08], [0.0, 4.34, 13.19], [-1.88, 3.25, 14.74], [-1.88, 5.42, 16.3], [0.0, 4.34, 19.38], [-1.88, 3.25, 20.93], [-1.88, 5.42, 22.49], [-0.03, 4.28, 25.49], [-1.9, 3.25, 27.05], [-1.86, 5.44, 28.62], [-2.35, 3.79, 43.48], [-1.61, 1.78, 42.19], [-0.75, 4.76, 41.5], [-12.72, -2.65, 41.01], [-2.04, 3.0, 40.05], [-1.35, 0.66, 39.01], [-0.49, 3.86, 38.15], [-12.48, 2.89, 37.63], [-1.76, 2.02, 36.78], [-1.1, 6.21, 35.68], [-0.23, 2.87, 34.83], [-2.36, 4.36, 34.36], [-1.5, 1.04, 33.42], [-0.82, 5.21, 32.43], [-0.02, 1.96, 31.5], [-2.13, 3.4, 31.24], [-5.64, 2.98, 43.48], [-4.9, 0.97, 42.19], [-4.03, 3.95, 41.5], [-2.86, -0.21, 41.01], [-5.32, 2.18, 40.05], [-4.63, -0.15, 39.01], [-3.78, 3.04, 38.15], [-2.62, 5.33, 37.63], [-5.05, 1.21, 36.78], [-4.38, 5.39, 35.69], [-3.52, 2.05, 34.83], [-5.66, 3.53, 34.39], [-4.79, 0.21, 33.45], [-4.14, 4.36, 32.46], [-3.3, 1.15, 31.56], [-5.46, 2.52, 31.25], [-8.92, 2.17, 43.48], [-8.19, 0.16, 42.19], [-7.32, 3.13, 41.5], [-6.15, -1.02, 41.01], [-8.61, 1.37, 40.05], [-7.92, -0.97, 39.01], [-7.06, 2.23, 38.15], [-5.91, 4.52, 37.63], [-8.33, 0.39, 36.78], [-7.67, 4.58, 35.69], [-6.81, 1.23, 34.85], [-8.95, 2.72, 34.38], [-8.08, -0.59, 33.44], [-7.41, 3.57, 32.47], [-6.49, 0.19, 31.54], [-8.65, 1.68, 31.25], [-12.21, 1.35, 43.48], [-11.47, -0.66, 42.19], [-10.6, 2.32, 41.5], [-9.43, -1.83, 41.01], [-11.89, 0.56, 40.05], [-11.2, -1.78, 39.01], [-10.35, 1.42, 38.15], [-9.19, 3.71, 37.63], [-11.62, -0.42, 36.78], [-10.96, 3.77, 35.69], [-10.09, 0.42, 34.84], [-12.22, 1.92, 34.36], [-11.37, -1.4, 33.41], [-10.66, 2.77, 32.43], [-9.82, -0.58, 31.51], [-11.93, 0.92, 31.22]], "largest_force_eV_per_A": 0.047}, "notes_on_the_results": {"warnings": ["The Fermi level has reached r²SCAN's own conduction band, whose carriers hold it back, so the barriers are less sure. The edges are read just behind the relaxed atoms."]}, "run_times": ["structure search with the learned potential PET-MAD and D3 (148 atoms): 260 s on 16 vCPUs (AMD EPYC).", "r²SCAN+rVV10 potentials and edges of a bulk crystal in our DFT code (3 atoms): 3 s on 16 vCPUs (AMD EPYC).", "HSE06 band edges of a bulk crystal in our DFT code (3 atoms): 6 s on 16 vCPUs (AMD EPYC).", "r²SCAN+rVV10 relaxation of a slab in our DFT code, 5 runs (64 to 148 atoms): 98 to 1,355 s each on 16 vCPUs (AMD EPYC, Intel Xeon).", "r²SCAN+rVV10 single point of a slab in our DFT code, 2 runs (148 atoms): 495 to 531 s each on 60 vCPUs (AMD EPYC).", "r²SCAN+rVV10 single point of a slab in our DFT code, 3 runs (64 to 84 atoms): 135 to 576 s each on 16 vCPUs (Intel Xeon)."]}